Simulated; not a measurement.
{"material": "P4/mmm FeNi(100) on F-43m ScNiBi(110)", "family": "metals on semiconductors and insulators", "design": {"substrate": "ScNiBi", "film": "FeNi", "fit": 1}, "method": "One abrupt interface between two stoichiometric slabs in vacuum, at 0 K, with the film strained to the substrate. Indices are on the axes of each space group's standard setting. Each crystal was relaxed beforehand in r²SCAN+rVV10 in VASP. The learned potential PET-MAD ranked its faces and endings, and with D3 chose the arrangement, and but for magnetic metals and some other magnets set the film's thinning and inner displacements and each slab's far face, which DFT holds as they are. r²SCAN+rVV10 in our DFT code (PAW, 480 eV, dipole correction) relaxed up to 6 Å on each side of the interface, and the same atoms of each slab alone, for up to three pairs of endings. The values are those of the pair with the highest work of separation less the cost of its two cuts, which is the potential's less what the bare slabs gain in DFT. Band edges are those of the unstrained bulk crystals in HSE06, plus any spin–orbit shift from r²SCAN in VASP, lined up by the atoms' potentials in each slab's middle, and followed to the interface along any field there.", "check_against_measurements": {"summary": "The barriers were compared with published measurements on 249 pairs, whatever face was measured and with a pair's two barriers related by its measured gap, and were 0.45 eV off for electrons and 0.53 for holes (root mean square), with the largest misses on wide gaps. Their differences between two substrates under one metal beat predicting none, though for electrons only narrowly without the gaps of over 5 eV, but those between two metals on one substrate didn't: they were 0.44 eV off against 0.38, though 70% of those measured at 0.2 eV or more had the right sign. The works were compared with those of 62 pairs, mostly from liquid drops on ceramics or glass and then raised by 28% (the median by which the solid metals' calculated surface energies exceed their liquids' measured surface tensions), and were 0.76 J/m² too high on average, most of all on nitrides, SiC and diamond, and their differences were worse than predicting none (1.04 against 0.54 J/m²). The dipole is unchecked. Where two metals' barriers were calculated to differ by 0.65 eV or more, the measured difference was typically a third of that, so a ranking of metals is the calculation's, and may not hold in real contacts. The 25 electron barriers that were calculated at 0.6 eV or less, with 1.5 eV or more for holes, were 0.5 eV too low on average. About a fifth of the library was added after this comparison: most of its magnets, ordered alloys and semimetals, every crystal of over 24 atoms, and those with Pr, Nd or a noble gas. Eleven electron barriers with those metals, seven of them Cr's, were then 0.77 eV off, or 0.43 without Cr on BN, which was 2.2 eV too low. Three more were stopped unfinished.", "properties": {"electron barrier": {"bar": "missed, with an error in a change of substrate of 0.63 eV, against a bar of 0.40 and 1.31 for predicting no change", "least_change_taken_as_resolved": "0.65 eV"}, "hole barrier": {"bar": "missed, with an error in a change of substrate of 0.80 eV, against a bar of 0.40 and 1.71 for predicting no change", "least_change_taken_as_resolved": "0.8 eV"}}, "failed": {"a barrier's change between two metals on one substrate": "an error of 0.44 eV, against a bar of 0.40 and 0.38 for predicting no change", "work of separation": "an error in a change of 1.04 J/m², against a bar of 0.45 and 0.54 for predicting no change"}}, "known_limit": "Against measurements of liquid metals on crystals with a gap, this method's works of separation did worse than predicting no change. They are those of ideal, clean faces, and can be many times the measured ones, above all on diamond, SiC and nitrides. Our DFT code often warns that a k-mesh, which is shifted off Γ, lacks the crystal's symmetry. For 107 bulk crystals with that warning, the HSE06 gaps were within 0.1 eV of VASP's. Its effect on the slabs is untested.", "warnings": ["Spin–orbit coupling may close or invert ScNiBi's gap, which these edges don't allow for, so they may be out by a few tenths of an eV.", "r²SCAN often makes a magnetic metal's moments too large, as it may FeNi's.", "Nothing tests how far the two crystals would react in time, or whether this interface could be grown. Other faces, endings or oxygen contents can give very different values."], "caution": "Some of these results are doubtful; see the notes after them.", "substrate": {"formula": "ScNiBi", "space_group": "F-43m", "lattice_lengths_A": [6.195, 6.195, 6.195], "face": "(110)", "cells_in_the_ending": 1, "outer_planes_before_relaxing": "ScNiBi, ScNiBi at 2.2 Å", "on_the_relaxed_bare_face": "each element's outermost atom lies at a depth of 0.0 Å for Bi, 0.3 Å for Sc and 0.4 Å for Ni", "hse06_gap_eV": 0.2, "r2scan_rvv10_gap_without_spin_orbit_coupling_eV": 0.26, "spin_orbit_coupling_included": true, "bare_ionisation_energy_eV": 3.84, "bare_electron_affinity_eV": 3.63}, "film": {"formula": "FeNi", "space_group": "P4/mmm", "lattice_lengths_A": [2.498, 2.498, 3.536], "face": "(100)", "cells_in_the_ending": 1, "outer_planes_before_relaxing": "Ni, Fe at 1.2 Å, Ni at 2.5 Å", "on_the_relaxed_bare_face": "each element's outermost atom lies at a depth of 0.0 Å for Ni and 1.1 Å for Fe", "note": "The lattice lengths are the unstrained crystal's, and the bare levels the strained film's.", "bare_work_function_eV": 4.43}, "fit": "3 cells of FeNi(100) on 1 of ScNiBi(110), with [011] along [1-10], in 27.1 Å² and 63 atoms; the film is strained by +1.2% and +1.2% in the plane and −1.3% along its normal", "values": {"electron_barrier_eV": 0.22, "hole_barrier_eV": -0.02, "work_of_separation_J_per_m2": 3.07, "shortest_distance_across_A": 2.49, "interface_dipole_eV": 0.58}, "standard_errors": {"work_of_separation_J_per_m2": 0.28, "electron_barrier_eV": 0.2, "hole_barrier_eV": 0.2, "interface_dipole_eV": 0.31, "shortest_distance_across_A": 0.02}, "definitions": {"electron_barrier_eV": "The substrate's conduction edge less the Fermi level.", "hole_barrier_eV": "The Fermi level less the substrate's valence edge.", "work_of_separation_J_per_m2": "The energy to part the interface into two relaxed slabs, with the film still strained.", "shortest_distance_across_A": "The shortest distance between an atom of the substrate and one of the film.", "interface_dipole_eV": "How far joining raises the film's levels against the substrate's, from where a common vacuum level puts them.", "standard_errors": "Rough allowances for tied endings, a field in a slab, charge in r²SCAN's bands or a semimetal's gap on the k-mesh. They aren't statistical, and leave out the method's own error."}, "search": ["the learned potential PET-MAD, with D3's dispersion, relaxed 32 placings of 2 pairs of endings, and has a work of separation of 3.35 J/m² for this one", "ScNiBi ends, before relaxing and in one cell of its face, in ScNiBi, ScNiBi at 2.2 Å", "FeNi ends, before relaxing and in one cell of its face, in Ni, Fe at 1.2 Å, Ni at 2.5 Å", "FeNi's (100) is (110) on the fcc-like axes that are often used for it", "the potential has no spin, and was given Cr in place of Fe", "in the search, magnetic FeNi kept its bulk's structure throughout"], "other_endings": ["in the same DFT with FeNi ending in Fe, Ni at 1.2 Å, Fe at 2.5 Å, which ranks 0.50 J/m² behind: electron barrier 0.22 eV, hole barrier −0.02 eV, dipole +0.10 eV and work of separation 2.52 J/m², with a bare work function of 3.95 eV for FeNi and Fe–Ni nearest across (its joined cell's furthest atom, of Ni, moved 0.31 Å; less sure, for charge in r²SCAN's own bands and a negative barrier)", "another pair of endings ties with the first, in this ranking or in the potential's alone, so its values could have come first"], "bonding": "shortest distance across 2.49 Å (Ni–Ni, the film's atom first); contacts within 1.17 times their covalent radii and 0.7 Å of both atoms' shortest: Ni–Ni 14.7 per nm² at 2.49–2.80 Å, Ni–Bi 7.4 per nm² at 2.57 Å, Ni–Sc 14.7 per nm² at 2.57–2.96 Å, Fe–Ni 3.7 per nm² at 2.66 Å, Fe–Sc 3.7 per nm² at 2.91 Å", "magnetism": ["bulk FeNi is ferromagnetic, with 2.9 µB on Fe and 0.7 µB on Ni and 3.5 µB for each formula unit, which came lowest from 10 collinear starts in VASP's r²SCAN before it was relaxed, by 135 meV for each magnetic atom; longer and non-collinear orders weren't tried, and the real crystal's may differ", "in our DFT code's spheres, which differ from VASP's, its magnetic atoms nearest the interface have 0.6 to 0.7 µB on Ni, against 0.9 µB on Ni at the bare face; inside the slab they have 3.0 µB on Fe and 0.8 µB on Ni", "with spins started as in the bulk, the joined cell has 54.7 µB, and its parts 54.9"], "moments_of_the_structures_atoms_bohr_magnetons": [-0.0, -0.0, -0.0, -0.0, 0.0, -0.0, -0.0, 0.0, -0.0, -0.0, 0.0, -0.0, -0.0, -0.0, -0.0, -0.0, 0.0, -0.0, -0.0, -0.0, -0.0, -0.0, -0.0, -0.0, 0.0, 0.0, 0.0, 0.01, 0.02, 0.01, -0.1, 0.33, 0.02, 3.2, 0.79, 2.94, 0.77, 2.96, 0.76, 3.0, 0.77, 3.07, 0.63, 3.19, 0.8, 2.94, 0.78, 2.96, 0.76, 2.96, 0.77, 2.96, 0.67, 3.2, 0.79, 2.94, 0.77, 2.96, 0.75, 2.98, 0.79, 3.06, 0.65], "structure": {"cell_A": [[4.381, 0.0, 0.0], [0.0, 6.195, 0.0], [0.0, 0.0, 50.4]], "symbols": "Sc Ni Bi Sc Ni Bi Sc Ni Bi Sc Ni Bi Sc Ni Bi Sc Ni Bi Sc Ni Bi Sc Ni Bi Sc Ni Bi Sc Ni Bi Sc Ni Bi Fe Ni Fe Ni Fe Ni Fe Ni Fe Ni Fe Ni Fe Ni Fe Ni Fe Ni Fe Ni Fe Ni Fe Ni Fe Ni Fe Ni Fe Ni", "substrate_atoms": 33, "positions_from_the_learned_potential_A": [[4.38, 0.11, 8.0], [2.19, 1.65, 8.07], [0.0, 3.16, 7.69], [2.19, 3.09, 10.01], [0.0, 4.64, 10.06], [2.19, 6.18, 10.09], [0.0, 0.0, 12.26], [2.19, 1.55, 12.26], [0.0, 3.1, 12.25], [2.19, 3.1, 14.43], [0.0, 4.65, 14.43], [2.19, 0.0, 14.43], [4.38, 0.0, 16.62], [2.19, 1.55, 16.62], [0.0, 3.1, 16.62], [2.19, 3.1, 18.81], [4.38, 4.65, 18.81], [2.19, 0.0, 18.81], [0.0, 0.0, 21.0], [2.19, 1.55, 21.0], [4.38, 3.1, 21.0], [2.19, 3.1, 23.19], [0.0, 4.65, 23.19], [2.19, 0.0, 23.19], [0.01, 0.0, 25.4], [2.19, 1.53, 25.39], [4.37, 3.09, 25.34], [2.16, 3.11, 27.49], [0.02, 4.69, 27.47], [2.23, 0.04, 27.67], [0.19, 5.94, 29.94], [2.04, 1.55, 30.19], [4.26, 2.99, 29.52], [3.37, 3.69, 42.71], [4.1, 1.63, 41.48], [3.37, 3.69, 40.25], [4.1, 1.63, 39.01], [3.37, 3.69, 37.78], [4.1, 1.63, 36.55], [3.37, 3.69, 35.32], [4.1, 1.63, 34.08], [3.37, 3.69, 32.85], [4.1, 1.63, 31.62], [0.45, 5.76, 42.71], [1.18, 3.69, 41.48], [0.45, 5.76, 40.25], [1.18, 3.69, 39.01], [0.45, 5.76, 37.78], [1.18, 3.69, 36.55], [0.45, 5.76, 35.32], [1.18, 3.69, 34.08], [0.45, 5.76, 32.85], [1.18, 3.69, 31.62], [1.91, 1.63, 42.71], [2.64, 5.76, 41.48], [1.91, 1.63, 40.25], [2.64, 5.76, 39.01], [1.91, 1.63, 37.78], [2.64, 5.76, 36.55], [1.91, 1.63, 35.32], [2.64, 5.76, 34.08], [1.91, 1.63, 32.85], [2.64, 5.76, 31.62]], "relaxed_positions_A": [[4.38, 0.11, 8.0], [2.19, 1.65, 8.07], [0.0, 3.16, 7.69], [2.19, 3.09, 10.01], [0.0, 4.64, 10.06], [2.19, 6.18, 10.09], [0.0, 0.0, 12.26], [2.19, 1.55, 12.26], [0.0, 3.1, 12.25], [2.19, 3.1, 14.43], [0.0, 4.65, 14.43], [2.19, 0.0, 14.43], [4.38, 0.0, 16.62], [2.19, 1.55, 16.62], [0.0, 3.1, 16.62], [2.19, 3.1, 18.81], [4.38, 4.65, 18.81], [2.19, 0.0, 18.81], [0.0, 0.0, 21.0], [2.19, 1.55, 21.0], [4.38, 3.1, 21.0], [2.19, 3.1, 23.19], [0.0, 4.65, 23.19], [2.19, 0.0, 23.19], [0.0, 0.0, 25.41], [2.18, 1.54, 25.4], [4.37, 3.09, 25.35], [2.15, 3.12, 27.51], [0.0, 4.66, 27.49], [2.21, 0.02, 27.66], [0.16, 5.94, 29.95], [2.09, 1.53, 30.11], [4.28, 2.97, 29.53], [3.38, 3.7, 42.73], [4.11, 1.63, 41.5], [3.38, 3.7, 40.27], [4.11, 1.63, 39.03], [3.38, 3.7, 37.8], [4.11, 1.63, 36.56], [3.39, 3.7, 35.3], [4.11, 1.64, 34.09], [3.39, 3.75, 32.73], [4.16, 1.59, 31.7], [0.46, 5.76, 42.73], [1.19, 3.7, 41.5], [0.46, 5.76, 40.27], [1.19, 3.7, 39.03], [0.46, 5.76, 37.8], [1.19, 3.7, 36.55], [0.46, 5.76, 35.32], [1.21, 3.69, 34.06], [0.44, 5.74, 32.84], [1.21, 3.73, 31.6], [1.92, 1.63, 42.73], [2.65, 5.76, 41.5], [1.92, 1.63, 40.27], [2.65, 5.76, 39.03], [1.92, 1.63, 37.8], [2.65, 5.76, 36.55], [1.92, 1.63, 35.32], [2.65, 5.76, 34.08], [1.95, 1.63, 32.76], [2.56, 5.81, 31.63]], "largest_force_eV_per_A": 0.008}, "notes_on_the_results": {"warnings": ["The Fermi level has reached r²SCAN's own valence band, whose carriers hold it back, so the barriers are less sure. The edges are read just behind the relaxed atoms.", "A negative barrier's size isn't reliable, since the edges were corrected after the charge had settled, and the k-mesh misses the band's extremum. It means that there is little or no barrier, and that the other is about the gap."]}, "run_times": ["structure search with the learned potential PET-MAD and D3 (63 atoms): 101 s on 16 vCPUs (AMD EPYC).", "r²SCAN+rVV10 potentials and edges of a bulk crystal in our DFT code (3 atoms): 10 s on 16 vCPUs (AMD EPYC).", "HSE06 band edges of a bulk crystal in our DFT code (3 atoms): 7 s on 16 vCPUs (AMD EPYC).", "r²SCAN+rVV10 relaxation of a slab in our DFT code, 7 runs (30 to 63 atoms): 76 to 1,929 s each on 16 vCPUs (AMD EPYC, Intel Xeon).", "r²SCAN+rVV10 single point of a slab in our DFT code, 2 runs (63 atoms): 213 to 253 s each on 60 vCPUs (Intel Xeon).", "r²SCAN+rVV10 single point of a slab in our DFT code, 3 runs (30 to 33 atoms): 62 to 132 s each on 16 vCPUs (Intel Xeon)."]}